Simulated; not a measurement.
{"material": "P6₃/mmc Ti₂AlN(0001) on R-3 ZnGeO₃(0001)", "family": "metals on semiconductors and insulators", "design": {"substrate": "ZnGeO3", "film": "Ti2AlN", "fit": 1}, "method": "One abrupt interface between two stoichiometric slabs in vacuum, at 0 K, with the film strained to the substrate. Indices are on the axes of each space group's standard setting. Each crystal was relaxed beforehand in r²SCAN+rVV10 in VASP. The learned potential PET-MAD ranked its faces and endings, and with D3 chose the arrangement, and but for magnetic metals and some other magnets set the film's thinning and inner displacements and each slab's far face, which DFT holds as they are. r²SCAN+rVV10 in our DFT code (PAW, 480 eV, dipole correction) relaxed up to 6 Å on each side of the interface, and the same atoms of each slab alone, for up to three pairs of endings. The values are those of the pair with the highest work of separation less the cost of its two cuts, which is the potential's less what the bare slabs gain in DFT. Band edges are those of the unstrained bulk crystals in HSE06, plus any spin–orbit shift from r²SCAN in VASP, lined up by the atoms' potentials in each slab's middle, and followed to the interface along any field there.", "check_against_measurements": {"summary": "The barriers were compared with published measurements on 249 pairs, whatever face was measured and with a pair's two barriers related by its measured gap, and were 0.45 eV off for electrons and 0.53 for holes (root mean square), with the largest misses on wide gaps. Their differences between two substrates under one metal beat predicting none, though for electrons only narrowly without the gaps of over 5 eV, but those between two metals on one substrate didn't: they were 0.44 eV off against 0.38, though 70% of those measured at 0.2 eV or more had the right sign. The works were compared with those of 62 pairs, mostly from liquid drops on ceramics or glass and then raised by 28% (the median by which the solid metals' calculated surface energies exceed their liquids' measured surface tensions), and were 0.76 J/m² too high on average, most of all on nitrides, SiC and diamond, and their differences were worse than predicting none (1.04 against 0.54 J/m²). The dipole is unchecked. Where two metals' barriers were calculated to differ by 0.65 eV or more, the measured difference was typically a third of that, so a ranking of metals is the calculation's, and may not hold in real contacts. The 25 electron barriers that were calculated at 0.6 eV or less, with 1.5 eV or more for holes, were 0.5 eV too low on average. About a fifth of the library was added after this comparison: most of its magnets, ordered alloys and semimetals, every crystal of over 24 atoms, and those with Pr, Nd or a noble gas. Eleven electron barriers with those metals, seven of them Cr's, were then 0.77 eV off, or 0.43 without Cr on BN, which was 2.2 eV too low. Three more were stopped unfinished.", "properties": {"electron barrier": {"bar": "missed, with an error in a change of substrate of 0.63 eV, against a bar of 0.40 and 1.31 for predicting no change", "least_change_taken_as_resolved": "0.65 eV"}, "hole barrier": {"bar": "missed, with an error in a change of substrate of 0.80 eV, against a bar of 0.40 and 1.71 for predicting no change", "least_change_taken_as_resolved": "0.8 eV"}}, "failed": {"a barrier's change between two metals on one substrate": "an error of 0.44 eV, against a bar of 0.40 and 0.38 for predicting no change", "work of separation": "an error in a change of 1.04 J/m², against a bar of 0.45 and 0.54 for predicting no change"}}, "known_limit": "Against measurements of liquid metals on crystals with a gap, this method's works of separation did worse than predicting no change. They are those of ideal, clean faces, and can be many times the measured ones, above all on diamond, SiC and nitrides. Our DFT code often warns that a k-mesh, which is shifted off Γ, lacks the crystal's symmetry. For 107 bulk crystals with that warning, the HSE06 gaps were within 0.1 eV of VASP's. Its effect on the slabs is untested.", "warnings": ["Nothing tests how far the two crystals would react in time, or whether this interface could be grown. Other faces, endings or oxygen contents can give very different values."], "caution": "Some of these results are doubtful; see the notes after them.", "substrate": {"formula": "ZnGeO3", "space_group": "R-3", "lattice_lengths_A": [4.965, 4.965, 13.788], "face": "(0001)", "cells_in_the_ending": 1, "outer_planes_before_relaxing": "Zn, O₃ at 0.8 Å, Ge₂ at 1.8 Å, O₃ at 2.9 Å", "on_the_relaxed_bare_face": "each element's outermost atom lies at a depth of 0.0 Å for Zn, 0.3 Å for O and 1.2 Å for Ge", "hse06_gap_eV": 4.46, "r2scan_rvv10_gap_without_spin_orbit_coupling_eV": 3.2, "spin_orbit_coupling_included": true, "bare_ionisation_energy_eV": 7.7, "bare_electron_affinity_eV": 3.24}, "film": {"formula": "Ti2AlN", "space_group": "P6_3/mmc", "lattice_lengths_A": [2.975, 2.975, 13.605], "face": "(0001)", "cells_in_the_ending": 1, "outer_planes_before_relaxing": "Ti, N at 1.2 Å, Ti at 2.3 Å", "on_the_relaxed_bare_face": "each element's outermost atom lies at a depth of 0.0 Å for Ti, 1.2 Å for N and 4.6 Å for Al", "note": "The lattice lengths are the unstrained crystal's, and the bare levels the strained film's.", "bare_work_function_eV": 4.95}, "fit": "3 cells of Ti₂AlN(0001) on 1 of ZnGeO₃(0001), with [1-100] along [1-210], in 21.4 Å² and 64 atoms; the film is strained by −3.6% and −3.6% in the plane and +2.2% along its normal", "values": {"electron_barrier_eV": -0.33, "hole_barrier_eV": 4.79, "work_of_separation_J_per_m2": 2.24, "shortest_distance_across_A": 2.34, "interface_dipole_eV": 2.04}, "standard_errors": {"electron_barrier_eV": 0.33, "hole_barrier_eV": 0.33, "interface_dipole_eV": 0.33}, "definitions": {"electron_barrier_eV": "The substrate's conduction edge less the Fermi level.", "hole_barrier_eV": "The Fermi level less the substrate's valence edge.", "work_of_separation_J_per_m2": "The energy to part the interface into two relaxed slabs, with the film still strained.", "shortest_distance_across_A": "The shortest distance between an atom of the substrate and one of the film.", "interface_dipole_eV": "How far joining raises the film's levels against the substrate's, from where a common vacuum level puts them.", "standard_errors": "Rough allowances for tied endings, a field in a slab, charge in r²SCAN's bands or a semimetal's gap on the k-mesh. They aren't statistical, and leave out the method's own error."}, "search": ["the learned potential PET-MAD, with D3's dispersion, relaxed 32 placings of 2 pairs of endings, and has a work of separation of 3.06 J/m² for this one", "ZnGeO₃ ends, before relaxing and in one cell of its face, in Zn, O₃ at 0.8 Å, Ge₂ at 1.8 Å, O₃ at 2.9 Å", "Ti₂AlN ends, before relaxing and in one cell of its face, in Ti, N at 1.2 Å, Ti at 2.3 Å"], "other_endings": [], "bonding": "shortest distance across 2.34 Å (Ti–O, the film's atom first); contacts within 1.17 times their covalent radii and 0.7 Å of both atoms' shortest: Ti–O 14.0 per nm² at 2.34–2.36 Å, Ti–Zn 14.0 per nm² at 2.56 Å", "structure": {"cell_A": [[4.965, 0.0, 0.0], [-2.483, 4.3, 0.0], [0.0, 0.0, 43.2]], "symbols": "Zn O O O Ge Ge O O O Zn Zn O O O Ge Ge O O O Zn Zn O O O Ge Ge O O O Zn Zn O O O Ge Ge O O O Zn Al Ti N Ti Al Ti N Ti Al Ti N Ti Al Ti N Ti Al Ti N Ti Al Ti N Ti", "substrate_atoms": 40, "positions_from_the_learned_potential_A": [[-2.48, 4.3, 6.59], [1.58, 2.68, 6.87], [4.01, 1.6, 6.86], [1.86, 0.02, 6.86], [-0.0, 2.87, 7.82], [2.48, 1.43, 7.98], [0.87, 1.6, 8.97], [-1.53, 2.75, 8.97], [0.67, 4.25, 8.97], [2.48, 4.3, 9.79], [0.0, 2.87, 10.69], [4.11, 1.25, 11.48], [1.51, 0.12, 11.48], [1.83, 2.93, 11.48], [2.48, 1.43, 12.38], [2.48, 4.3, 12.68], [3.34, 0.19, 13.59], [0.97, 1.31, 13.59], [3.13, 2.8, 13.59], [-0.0, 2.87, 14.37], [2.48, 1.43, 15.29], [-0.86, 4.11, 16.07], [1.51, 2.99, 16.07], [-0.65, 1.5, 16.07], [0.0, 0.0, 16.98], [-0.0, 2.87, 17.28], [-1.62, 3.05, 18.19], [0.97, 4.18, 18.19], [0.65, 1.37, 18.19], [2.48, 1.43, 18.85], [-2.48, 4.3, 19.82], [1.61, 2.71, 20.72], [4.03, 1.54, 20.72], [1.81, 0.04, 20.72], [0.0, 2.86, 21.67], [2.48, 1.43, 21.8], [0.94, 1.66, 22.85], [-1.51, 2.66, 22.85], [0.58, 4.28, 22.85], [2.48, 4.3, 23.17], [2.48, 1.45, 36.61], [3.31, 0.01, 34.36], [4.13, 1.44, 33.16], [2.48, 1.44, 31.96], [3.31, 0.0, 29.72], [2.48, 1.44, 27.48], [4.14, 1.42, 26.3], [3.27, 0.0, 25.07], [-0.01, 2.88, 36.61], [0.82, 1.44, 34.36], [1.65, 2.87, 33.16], [-0.0, 2.87, 31.96], [0.83, 1.44, 29.72], [-0.0, 2.87, 27.48], [1.66, 2.88, 26.3], [0.84, 1.46, 25.07], [-0.01, 0.01, 36.61], [3.31, 2.87, 34.36], [1.65, 0.01, 33.16], [4.96, 0.0, 31.96], [3.31, 2.87, 29.72], [4.96, 0.0, 27.48], [1.64, 0.0, 26.3], [3.32, 2.84, 25.08]], "relaxed_positions_A": [[-2.48, 4.3, 6.59], [1.58, 2.68, 6.87], [4.01, 1.6, 6.86], [1.86, 0.02, 6.86], [-0.0, 2.87, 7.82], [2.48, 1.43, 7.98], [0.87, 1.6, 8.97], [-1.53, 2.75, 8.97], [0.67, 4.25, 8.97], [2.48, 4.3, 9.79], [0.0, 2.87, 10.69], [4.11, 1.25, 11.48], [1.51, 0.12, 11.48], [1.83, 2.93, 11.48], [2.48, 1.43, 12.38], [2.48, 4.3, 12.68], [3.34, 0.19, 13.59], [0.97, 1.31, 13.59], [3.13, 2.8, 13.59], [0.0, 2.87, 14.37], [2.48, 1.43, 15.29], [-0.86, 4.11, 16.07], [1.51, 2.99, 16.07], [-0.65, 1.5, 16.07], [0.0, 0.0, 16.98], [0.0, 2.87, 17.28], [-1.62, 3.05, 18.19], [0.97, 4.18, 18.19], [0.65, 1.37, 18.19], [2.48, 1.43, 18.92], [-2.48, 4.3, 19.86], [1.62, 2.71, 20.7], [4.02, 1.55, 20.7], [1.82, 0.05, 20.7], [0.0, 2.87, 21.67], [2.48, 1.44, 21.82], [0.93, 1.67, 22.82], [-1.51, 2.67, 22.82], [0.58, 4.28, 22.82], [2.49, 4.31, 23.24], [2.48, 1.44, 36.72], [3.3, -0.0, 34.46], [4.13, 1.43, 33.26], [2.48, 1.43, 32.06], [3.31, -0.01, 29.82], [2.48, 1.43, 27.55], [4.14, 1.41, 26.35], [3.27, -0.0, 25.15], [-0.01, 2.87, 36.72], [0.82, 1.43, 34.46], [1.65, 2.86, 33.26], [-0.01, 2.86, 32.06], [0.82, 1.43, 29.82], [-0.0, 2.86, 27.55], [1.66, 2.88, 26.36], [0.84, 1.46, 25.17], [-0.01, 0.0, 36.72], [3.3, 2.87, 34.46], [1.65, -0.0, 33.26], [4.96, -0.0, 32.06], [3.31, 2.86, 29.82], [4.96, -0.0, 27.54], [1.63, -0.0, 26.35], [3.33, 2.83, 25.15]], "largest_force_eV_per_A": 0.073}, "notes_on_the_results": {"warnings": ["The Fermi level has reached r²SCAN's own conduction band, whose carriers hold it back, so the barriers are less sure. The edges are read just behind the relaxed atoms.", "A negative barrier's size isn't reliable, since the edges were corrected after the charge had settled, and the k-mesh misses the band's extremum. It means that there is little or no barrier, and that the other is about the gap."]}, "run_times": ["structure search with the learned potential PET-MAD and D3 (64 atoms): 182 s on 16 vCPUs (AMD EPYC).", "r²SCAN+rVV10 potentials and edges of a bulk crystal in our DFT code (10 atoms): 5 s on 16 vCPUs (AMD EPYC).", "HSE06 band edges of a bulk crystal in our DFT code (10 atoms): 26 s on 16 vCPUs (Intel Xeon).", "r²SCAN+rVV10 relaxation of a slab in our DFT code, 3 runs (24 to 64 atoms): 21 to 119 s each on 16 vCPUs (AMD EPYC, Intel Xeon).", "r²SCAN+rVV10 single point of a slab in our DFT code, 3 runs (24 to 64 atoms): 18 to 141 s each on 16 vCPUs (AMD EPYC)."]}